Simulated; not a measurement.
{"formula": "Y4NiB14", "space_group": "P4/mnc", "property": "plasma frequency and Fermi velocity", "method": {"name": "r²SCAN", "program": "The DFT code and BoltzTraP2 26.3.1", "known_error": "In our tests on 28 metals, its plasma frequencies missed the measured ones by 13% in the median and were mostly too high, most of all in the magnets Fe and FeSn, at 1.7 and 2.6 times the measured."}, "notes": ["BoltzTraP2 interpolated the bands from 6327 irreducible k-points. The sums over the Fermi surface are at 300 K, without spin–orbit coupling. The plasma frequency is Drude's, unscreened. All electrons are taken to have one mean free path λ, which isn't calculated. Correlations that make electrons heavier are left out."], "structure": {"cell": {"a": 7.228, "c": 7.492}, "sites": [["Y", "8h", 0.1937, 0.3311, 0], ["Ni", "2a", 0, 0, 0], ["B", "4e", 0, 0, 0.3886], ["B", "8g", 0.0895, 0.5895, 0.25], ["B", "16i", 0.039, 0.8261, 0.2316]], "relaxed_in": "r²SCAN", "starting_structure": "a guess, made by putting other elements into another crystal's structure, and relaxing or resizing it with learned potentials"}, "values": {"plasma_frequency_eV": 2.3, "rms_fermi_velocity_1e5_m_per_s": 4.01, "resistivity_times_mean_free_path_1e-16_ohm_m2": 40.1, "lowest_plasma_frequency_eV": 2.09, "highest_plasma_frequency_eV": 2.66, "resistivity_times_mean_free_path_along_best_axis_1e-16_ohm_m2": 30.3, "resistivity_times_mean_free_path_along_worst_axis_1e-16_ohm_m2": 47.7}, "ground_state": {"method": "r²SCAN", "program": "dft", "energy_above_hull_meV_per_atom": 0, "magnetic_order": "none"}, "notes_on_the_results": {"notes": ["The plasma frequency is 2.09 eV in the ab plane and 2.66 along c, with a root mean square of 2.30. On their own k-mesh, these sums have 0.13 states per eV and atom at the Fermi level.", "The resistivity times λ is 47.7 × 10⁻¹⁶ Ω m² in the ab plane and 30.3 along c, with a harmonic mean of 40.1."]}, "run_times": {"this_property": ["r²SCAN single point with band energies, 21 runs (38 atoms, 108 k-points): from 12 s (bands at 30 k-points) to 89 s (bands at 900 k-points) on 16 vCPUs, summing to 19 min.", "BoltzTraP2, band interpolation and Boltzmann transport, 6 runs (38 atoms): from 2 s (6 bands, 30 irreducible k-points) to 36 s (7 bands, 2,380 irreducible k-points) on 4 vCPUs (Intel Xeon), summing to 57 s.", "BoltzTraP2, band interpolation and Boltzmann transport (38 atoms, 7 bands, 6,327 irreducible k-points): 3.5 min on 32 vCPUs (AMD EPYC).", "Together these used 6.9 vCPU-hours."]}}